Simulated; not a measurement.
{"formula": "GeNb2O6", "space_group": "R3m", "property": "orbital make-up of the electronic states", "method": {"name": "r²SCAN, with Löwdin's projections of the states", "program": "our DFT code", "known_error": "In our tests on 61 crystals, our DFT code and VASP agreed within 0.05 eV on a centre and 1 point on a share nine times in ten, but another choice of orbitals often changes a share by 10 to 60% of itself, and typically moves a centre by 0.1 eV, or by 0.3 for an early metal's d and 0.7 for a metal's p."}, "notes": ["Our DFT code projects the states on free atoms' orbitals, made orthogonal by Löwdin's method, and our own script averages over energy, so counts and shares are approximate.", "A shell's centre is the mean energy of the middle 80% of its filled states, over all its element's atoms, and its marks are the means around their 10% and 90% points. Its count includes its share of the bonds, so a formally empty shell has one too.", "What a shell has below the lowest energy that is counted, as in the 2s bands of N, O and F, is left out, so its count can be short.", "Energies are from the valence-band top, and states are counted down to −12 eV, or −17 for Ge 4s. A shell may have gaps between its marks, so its centre is a mean and needn't be a level. Weight in a distant band can pull a mark far out, and the centre too.", "The shares of the highest filled and the lowest empty state are means over any states that are degenerate with them. Those within 0.3 eV can differ, since a flatter band nearby can outweigh that state.", "The rest of the states lies in shells that aren't named, such as most elements' outer s, or in no orbital, as between the atoms. Most metals' empty p shells aren't projected on, so their neighbours' counts and shares take in part of that weight.", "The remaining notes are on the crystal's structure and ground state.", "The gap in r²SCAN is typically 20 to 30% too narrow, by our tests."], "caution": "The crystal's structure or ground state is in some doubt; see the notes after the results.", "structure": {"cell": {"a": 10.513, "c": 11.497}, "sites": [["Ge", "3a", 0, 0, 0], ["Ge", "3a", 0, 0, 0.2375], ["Ge", "3a", 0, 0, 0.5761], ["Nb", "18c", 0.0156, 0.3389, 0.1217], ["O", "9b", 0.0839, 0.9161, 0.1143], ["O", "9b", 0.155, 0.845, 0.7712], ["O", "9b", 0.1826, 0.8174, 0.4978], ["O", "9b", 0.2366, 0.7634, 0.1602], ["O", "18c", 0.0503, 0.3803, 0.9675]], "relaxed_in": "r²SCAN", "starting_structure": "a guess, made by putting other elements into another crystal's structure, and relaxing or resizing it with learned potentials"}, "values": {"filled_shells": {"Ge 4s": {"electrons_per_atom": 1.7, "centre_eV": -4.56, "lower_mark_eV": -7.9, "upper_mark_eV": -0.2}, "Ge 4p": {"electrons_per_atom": 1.1, "centre_eV": -2.89, "lower_mark_eV": -5.4, "upper_mark_eV": -0.2}, "Nb 4d": {"electrons_per_atom": 2.5, "centre_eV": -4.3, "lower_mark_eV": -5.8, "upper_mark_eV": -2.2}, "O 2p": {"electrons_per_atom": 4.8, "centre_eV": -3.13, "lower_mark_eV": -5.5, "upper_mark_eV": -1.3}}, "shares_within_0.3_eV_of_the_valence_band_top_percent": {"O 2p": 50, "Ge 4s": 28, "Ge 4p": 14, "Nb 4d": 3, "the rest": 4}, "shares_within_0.3_eV_of_the_conduction_band_bottom_percent": {"Nb 4d": 87, "O 2p": 9, "Ge 4p": 2, "the rest": 2}, "shares_of_the_highest_filled_state_percent": {"O 2p": 53, "Ge 4s": 27, "Ge 4p": 13, "Nb 4d": 3, "the rest": 4}, "shares_of_the_lowest_empty_state_percent": {"Nb 4d": 86, "O 2p": 9, "Ge 4p": 3, "the rest": 2}}, "ground_state": {"method": "r²SCAN", "program": "our DFT code", "energy_above_hull_meV_per_atom": 75, "magnetic_order": "none"}, "notes_on_the_results": {"notes": ["The remaining notes are on the crystal's structure and ground state.", "Another structure of this formula, one built by analogy with a form of SnNb₂O₆, in space group Cc, lies 57 meV per atom below the crystal."]}, "run_times": {"this_property": ["Our DFT code, r²SCAN single point with density of states (27 atoms, 4×4×4 k-mesh, 8×8×8 k-mesh for the density of states): 59 s on 16 vCPUs (AMD EPYC)."]}}